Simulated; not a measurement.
{"material": "P6₃/mmc AuSn(10-11) on Ama2 Sr₂SnS₄(100)", "family": "metals on semiconductors and insulators", "design": {"substrate": "Sr2SnS4", "film": "AuSn", "fit": 1}, "method": "One abrupt interface between two stoichiometric slabs in vacuum, at 0 K, with the film strained to the substrate. Indices are on the axes of each space group's standard setting. Each crystal was relaxed beforehand in r²SCAN+rVV10 in VASP. The learned potential PET-MAD ranked its faces and endings, and with D3 chose the arrangement, and but for magnetic metals and some other magnets set the film's thinning and inner displacements and each slab's far face, which DFT holds as they are. r²SCAN+rVV10 in our DFT code (PAW, 480 eV, dipole correction) relaxed up to 6 Å on each side of the interface, and the same atoms of each slab alone, for up to three pairs of endings. The values are those of the pair with the highest work of separation less the cost of its two cuts, which is the potential's less what the bare slabs gain in DFT. Band edges are those of the unstrained bulk crystals in HSE06, plus any spin–orbit shift from r²SCAN in VASP, lined up by the atoms' potentials in each slab's middle, and followed to the interface along any field there.", "check_against_measurements": {"summary": "The barriers were compared with published measurements on 249 pairs, whatever face was measured and with a pair's two barriers related by its measured gap, and were 0.45 eV off for electrons and 0.53 for holes (root mean square), with the largest misses on wide gaps. Their differences between two substrates under one metal beat predicting none, though for electrons only narrowly without the gaps of over 5 eV, but those between two metals on one substrate didn't: they were 0.44 eV off against 0.38, though 70% of those measured at 0.2 eV or more had the right sign. The works were compared with those of 62 pairs, mostly from liquid drops on ceramics or glass and then raised by 28% (the median by which the solid metals' calculated surface energies exceed their liquids' measured surface tensions), and were 0.76 J/m² too high on average, most of all on nitrides, SiC and diamond, and their differences were worse than predicting none (1.04 against 0.54 J/m²). The dipole is unchecked. Where two metals' barriers were calculated to differ by 0.65 eV or more, the measured difference was typically a third of that, so a ranking of metals is the calculation's, and may not hold in real contacts. The 25 electron barriers that were calculated at 0.6 eV or less, with 1.5 eV or more for holes, were 0.5 eV too low on average. About a fifth of the library was added after this comparison: most of its magnets, ordered alloys and semimetals, every crystal of over 24 atoms, and those with Pr, Nd or a noble gas. Eleven electron barriers with those metals, seven of them Cr's, were then 0.77 eV off, or 0.43 without Cr on BN, which was 2.2 eV too low. Three more were stopped unfinished.", "properties": {"electron barrier": {"bar": "missed, with an error in a change of substrate of 0.63 eV, against a bar of 0.40 and 1.31 for predicting no change", "least_change_taken_as_resolved": "0.65 eV"}, "hole barrier": {"bar": "missed, with an error in a change of substrate of 0.80 eV, against a bar of 0.40 and 1.71 for predicting no change", "least_change_taken_as_resolved": "0.8 eV"}}, "failed": {"a barrier's change between two metals on one substrate": "an error of 0.44 eV, against a bar of 0.40 and 0.38 for predicting no change", "work of separation": "an error in a change of 1.04 J/m², against a bar of 0.45 and 0.54 for predicting no change"}}, "known_limit": "Against measurements of liquid metals on crystals with a gap, this method's works of separation did worse than predicting no change. They are those of ideal, clean faces, and can be many times the measured ones, above all on diamond, SiC and nitrides.", "warnings": ["Nothing tests how far the two crystals would react in time, or whether this interface could be grown. Other faces, endings or oxygen contents can give very different values."], "caution": "Some of these results are doubtful; see the notes after them.", "substrate": {"formula": "Sr2SnS4", "space_group": "Ama2", "lattice_lengths_A": [9.994, 10.327, 7.275], "face": "(100)", "cells_in_the_ending": 2, "outer_planes_before_relaxing": "Sr, S₂ at 0.5 Å, Sr₂Sn₂S₄ at 2.5 Å", "on_the_relaxed_bare_face": "each element's outermost atom lies at a depth of 0.0 Å for Sr, 0.2 Å for S and 2.0 Å for Sn", "hse06_gap_eV": 3.59, "r2scan_rvv10_gap_without_spin_orbit_coupling_eV": 3.03, "spin_orbit_coupling_included": true, "bare_ionisation_energy_eV": 5.59, "bare_electron_affinity_eV": 2.01}, "film": {"formula": "AuSn", "space_group": "P6_3/mmc", "lattice_lengths_A": [4.334, 4.334, 5.586], "face": "(10-11)", "cells_in_the_ending": 1, "outer_planes_before_relaxing": "Au, AuSn at 1.4 Å, Sn at 1.8 Å", "on_the_relaxed_bare_face": "each element's outermost atom lies at a depth of 0.0 Å for Au and 0.4 Å for Sn", "note": "The lattice lengths are the unstrained crystal's, and the bare levels the strained film's.", "bare_work_function_eV": 4.6}, "fit": "5 cells of AuSn(10-11) on 4 of Sr₂SnS₄(100), with [2-1-1-3] along [001], in 150.3 Å² and 192 atoms; the film is strained by +3.3% and −0.2% in the plane and −1.7% along its normal", "values": {"electron_barrier_eV": 1.11, "hole_barrier_eV": 2.47, "work_of_separation_J_per_m2": 0.55, "shortest_distance_across_A": 2.47, "interface_dipole_eV": 1.48}, "standard_errors": {}, "definitions": {"electron_barrier_eV": "The substrate's conduction edge less the Fermi level.", "hole_barrier_eV": "The Fermi level less the substrate's valence edge.", "work_of_separation_J_per_m2": "The energy to part the interface into two relaxed slabs, with the film still strained.", "shortest_distance_across_A": "The shortest distance between an atom of the substrate and one of the film.", "interface_dipole_eV": "How far joining raises the film's levels against the substrate's, from where a common vacuum level puts them."}, "search": ["the learned potential PET-MAD, with D3's dispersion, relaxed 64 placings of 2 pairs of endings, and has a work of separation of 0.62 J/m² for this one", "Sr₂SnS₄(100) is made neutral by a partly filled outer plane, and ends, before relaxing and in 2 cells of its face, in Sr, S₂ at 0.5 Å, Sr₂Sn₂S₄ at 2.5 Å", "AuSn ends, before relaxing and in one cell of its face, in Au, AuSn at 1.4 Å, Sn at 1.8 Å"], "other_endings": ["in the same DFT with AuSn ending in AuSn, Sn at 0.5 Å, Au at 1.8 Å, which ranks 0.07 J/m² behind: electron barrier 1.20 eV, hole barrier 2.38 eV, dipole +1.19 eV and work of separation 0.48 J/m², with a bare work function of 4.40 eV for AuSn and Au–S nearest across (its joined cell's furthest atom, of Au, moved 1.67 Å; less sure, for a rearranged joined cell)"], "bonding": "shortest distance across 2.47 Å (Au–S, the film's atom first); contacts within 1.17 times their covalent radii and 0.7 Å of both atoms' shortest: Au–S 2.0 per nm² at 2.47–2.66 Å, Sn–S 0.7 per nm² at 2.62 Å, Au–Sr 3.3 per nm² at 3.17–3.84 Å, Sn–Sr 1.3 per nm² at 3.22–3.48 Å", "structure": {"cell_A": [[4.19, 5.947, 0.0], [-16.885, 11.894, 0.0], [0.0, 0.0, 44.8]], "symbols": "Sr S S Sr Sn S S Sr Sn S S S S Sr Sr S S Sr Sn S S Sr Sn S S S S Sr Sr S S Sr Sn S S Sr Sn S S S S Sr Sr S S Sr Sn S S Sr Sn S S S S Sr Sr S S Sr Sn S S Sr Sn S S S S Sr Sr S S Sr Sn S S Sr Sn S S S S Sr Sr S S Sr Sn S S Sr Sn S S S S Sr Sr S S Sr Sn S S Sr Sn S S S S Sr Sn Au Sn Au Sn Au Sn Au Sn Au Sn Au Sn Au Sn Au Sn Au Sn Au Sn Au Sn Au Sn Au Sn Au Sn Au Sn Au Sn Au Sn Au Sn Au Sn Au Sn Au Sn Au Sn Au Sn Au Sn Au Sn Au Sn Au Sn Au Sn Au Sn Au Sn Au Sn Au Sn Au Sn Au Sn Au Sn Au Sn Au Sn Au Sn Au Sn Au", "substrate_atoms": 112, "positions_from_the_learned_potential_A": [[-4.18, 11.74, 6.7], [-5.47, 6.17, 6.99], [1.4, 6.45, 6.87], [0.52, 4.48, 8.94], [-4.41, 7.52, 8.67], [0.22, 1.63, 8.82], [-4.81, 9.91, 8.8], [-5.49, 4.1, 9.2], [-2.21, 1.81, 8.79], [-2.03, 7.35, 8.53], [-2.57, 4.15, 8.77], [-5.09, 6.59, 10.81], [1.19, 6.66, 10.8], [-8.43, 5.97, 11.27], [-2.13, 6.02, 11.23], [-0.51, 3.34, 11.83], [-2.63, 9.28, 11.83], [-4.58, 8.02, 13.78], [0.32, 4.46, 13.78], [-7.08, 6.63, 13.78], [2.67, 4.9, 13.78], [-2.45, 2.07, 13.78], [-5.99, 4.46, 13.78], [-0.76, 6.63, 13.78], [-3.64, 4.9, 13.78], [-0.51, 3.34, 15.73], [-2.63, 9.28, 15.73], [-4.26, 11.89, 16.28], [-2.13, 5.94, 16.28], [-5.13, 6.59, 16.83], [1.19, 6.59, 16.83], [0.65, 4.34, 18.78], [-4.35, 7.75, 18.78], [0.18, 1.51, 18.78], [-4.73, 10.11, 18.78], [-5.66, 4.34, 18.78], [-2.22, 1.81, 18.78], [-1.94, 7.46, 18.78], [-2.61, 4.17, 18.78], [-5.13, 6.57, 20.72], [1.22, 6.58, 20.74], [-8.37, 5.98, 21.3], [-2.11, 5.93, 21.25], [-0.37, 3.28, 21.76], [-2.61, 9.33, 21.71], [-4.85, 8.11, 23.28], [0.37, 4.41, 23.75], [-7.13, 6.55, 24.05], [2.67, 4.94, 23.87], [-2.42, 1.99, 23.51], [-6.1, 4.42, 23.77], [-0.71, 6.58, 23.76], [-3.72, 4.78, 23.72], [-0.76, 3.28, 25.61], [-2.83, 8.8, 25.4], [-2.3, 5.95, 26.0], [-12.63, 17.68, 6.7], [-13.91, 12.12, 6.99], [-7.05, 12.4, 6.87], [-7.93, 10.43, 8.94], [-12.85, 13.47, 8.67], [-8.23, 7.58, 8.82], [-13.25, 15.86, 8.8], [-13.94, 10.05, 9.2], [-10.65, 7.76, 8.79], [-10.47, 13.3, 8.53], [-11.01, 10.09, 8.77], [-13.53, 12.54, 10.81], [-7.25, 12.61, 10.8], [0.01, 0.02, 11.27], [-10.58, 11.97, 11.23], [-8.95, 9.28, 11.83], [-11.07, 15.23, 11.83], [-13.02, 13.97, 13.78], [-8.12, 10.41, 13.78], [-15.52, 12.58, 13.78], [-5.77, 10.84, 13.78], [-10.89, 8.02, 13.78], [-14.44, 10.41, 13.78], [-9.21, 12.58, 13.78], [-12.08, 10.84, 13.78], [-8.95, 9.28, 15.73], [-11.07, 15.23, 15.73], [4.19, 5.94, 16.28], [-10.57, 11.89, 16.28], [-13.57, 12.54, 16.83], [-7.26, 12.54, 16.83], [-7.79, 10.29, 18.78], [-12.79, 13.7, 18.78], [-8.26, 7.46, 18.78], [-13.18, 16.06, 18.78], [-14.11, 10.29, 18.78], [-10.67, 7.75, 18.78], [-10.38, 13.41, 18.78], [-11.05, 10.11, 18.78], [-13.59, 12.51, 20.74], [-7.23, 12.53, 20.75], [-16.81, 11.95, 21.33], [-10.54, 11.88, 21.27], [-8.88, 9.27, 21.76], [-11.13, 15.29, 21.77], [-13.36, 14.07, 23.29], [-8.09, 10.43, 23.7], [-15.54, 12.44, 24.23], [-5.76, 10.86, 23.81], [-10.74, 7.87, 23.63], [-14.55, 10.29, 23.85], [-9.16, 12.6, 23.78], [-12.18, 10.59, 23.68], [-9.03, 9.36, 25.66], [-11.37, 14.69, 25.46], [-10.88, 11.76, 25.96], [2.08, 6.35, 38.1], [-13.2, 15.85, 37.84], [1.12, 2.98, 37.76], [0.22, 0.58, 36.45], [-13.33, 16.02, 35.07], [0.92, 2.94, 34.89], [-14.39, 12.43, 34.71], [1.61, 5.25, 33.35], [0.85, 2.71, 32.08], [-1.9, 1.57, 31.79], [-12.99, 17.09, 31.57], [-13.74, 14.7, 30.41], [-1.8, 1.45, 28.95], [-12.97, 17.07, 28.62], [1.36, 4.0, 28.59], [0.64, 1.85, 27.08], [-2.14, 7.54, 38.1], [-0.53, 5.15, 37.84], [-3.09, 4.17, 37.76], [0.19, 7.71, 36.45], [-0.66, 5.32, 35.07], [-3.29, 4.12, 34.89], [-1.72, 1.72, 34.71], [-2.6, 6.44, 33.35], [-3.41, 3.96, 32.05], [-1.89, 8.72, 31.89], [-0.31, 6.35, 31.63], [-0.96, 3.85, 30.37], [-2.09, 8.43, 29.13], [-0.42, 6.14, 28.76], [-3.12, 4.93, 28.95], [0.29, 8.62, 27.71], [-6.35, 8.73, 38.1], [-4.74, 6.34, 37.84], [-7.31, 5.36, 37.76], [-4.02, 8.9, 36.45], [-4.87, 6.51, 35.07], [-7.51, 5.31, 34.89], [-1.74, 8.86, 34.71], [-6.81, 7.63, 33.35], [-3.53, 11.14, 32.06], [-6.1, 9.91, 31.79], [-4.56, 7.55, 31.6], [-5.51, 5.09, 30.41], [-6.07, 9.81, 28.97], [-4.66, 7.28, 28.72], [-7.26, 6.14, 28.43], [-3.91, 9.74, 27.39], [-10.57, 9.92, 38.1], [-8.96, 7.52, 37.84], [-7.33, 12.49, 37.76], [-8.24, 10.09, 36.45], [-9.09, 7.7, 35.07], [-7.53, 12.45, 34.89], [-5.96, 10.05, 34.71], [-11.03, 8.82, 33.35], [-7.66, 12.34, 32.03], [-10.26, 11.14, 31.93], [-8.73, 8.73, 31.62], [-5.44, 12.31, 30.3], [-10.13, 10.8, 29.24], [-8.6, 8.5, 28.78], [-7.3, 13.37, 28.44], [-8.01, 11.03, 27.37], [-14.78, 11.11, 38.1], [-8.98, 14.66, 37.84], [-11.55, 13.68, 37.76], [-12.45, 11.28, 36.45], [-9.11, 14.84, 35.07], [-11.75, 13.64, 34.89], [-10.17, 11.24, 34.71], [-11.06, 15.95, 33.35], [-11.85, 13.46, 32.06], [-14.56, 12.22, 31.66], [-12.95, 9.9, 31.56], [-9.53, 13.52, 30.26], [-14.68, 12.39, 28.79], [-12.71, 9.99, 28.51], [-11.1, 15.19, 28.03], [-12.01, 12.79, 28.76]], "relaxed_positions_A": [[-4.18, 11.74, 6.7], [-5.47, 6.17, 6.99], [1.4, 6.45, 6.87], [0.52, 4.48, 8.94], [-4.41, 7.52, 8.67], [0.22, 1.63, 8.82], [-4.81, 9.91, 8.8], [-5.49, 4.1, 9.2], [-2.21, 1.81, 8.79], [-2.03, 7.35, 8.53], [-2.57, 4.15, 8.77], [-5.09, 6.59, 10.81], [1.19, 6.66, 10.8], [-8.43, 5.97, 11.27], [-2.13, 6.02, 11.23], [-0.51, 3.34, 11.83], [-2.63, 9.28, 11.83], [-4.58, 8.02, 13.78], [0.32, 4.46, 13.78], [-7.08, 6.63, 13.78], [2.67, 4.9, 13.78], [-2.45, 2.07, 13.78], [-5.99, 4.46, 13.78], [-0.76, 6.63, 13.78], [-3.64, 4.9, 13.78], [-0.51, 3.34, 15.73], [-2.63, 9.28, 15.73], [-4.26, 11.89, 16.28], [-2.13, 5.94, 16.28], [-5.13, 6.59, 16.83], [1.19, 6.59, 16.83], [0.65, 4.34, 18.78], [-4.35, 7.75, 18.78], [0.18, 1.51, 18.78], [-4.73, 10.11, 18.78], [-5.66, 4.34, 18.78], [-2.22, 1.81, 18.78], [-1.94, 7.46, 18.78], [-2.61, 4.17, 18.78], [-5.15, 6.57, 20.71], [1.2, 6.58, 20.72], [-8.39, 5.99, 21.32], [-2.12, 5.93, 21.28], [-0.4, 3.3, 21.74], [-2.61, 9.33, 21.7], [-4.82, 8.09, 23.34], [0.35, 4.41, 23.74], [-7.14, 6.56, 24.03], [2.66, 4.92, 23.84], [-2.41, 2.01, 23.56], [-6.11, 4.43, 23.77], [-0.7, 6.59, 23.74], [-3.73, 4.82, 23.72], [-0.75, 3.31, 25.6], [-2.8, 8.83, 25.42], [-2.24, 5.96, 26.03], [-12.63, 17.68, 6.7], [-13.91, 12.12, 6.99], [-7.05, 12.4, 6.87], [-7.93, 10.43, 8.94], [-12.85, 13.47, 8.67], [-8.23, 7.58, 8.82], [-13.25, 15.86, 8.8], [-13.94, 10.05, 9.2], [-10.65, 7.76, 8.79], [-10.47, 13.3, 8.53], [-11.01, 10.09, 8.77], [-13.53, 12.54, 10.81], [-7.25, 12.61, 10.8], [0.01, 0.02, 11.27], [-10.58, 11.97, 11.23], [-8.95, 9.28, 11.83], [-11.07, 15.23, 11.83], [-13.02, 13.97, 13.78], [-8.12, 10.41, 13.78], [-15.52, 12.58, 13.78], [-5.77, 10.84, 13.78], [-10.89, 8.02, 13.78], [-14.44, 10.41, 13.78], [-9.21, 12.58, 13.78], [-12.08, 10.84, 13.78], [-8.95, 9.28, 15.73], [-11.07, 15.23, 15.73], [4.19, 5.94, 16.28], [-10.57, 11.89, 16.28], [-13.57, 12.54, 16.83], [-7.26, 12.54, 16.83], [-7.79, 10.29, 18.78], [-12.79, 13.7, 18.78], [-8.26, 7.46, 18.78], [-13.18, 16.06, 18.78], [-14.11, 10.29, 18.78], [-10.67, 7.75, 18.78], [-10.38, 13.41, 18.78], [-11.05, 10.11, 18.78], [-13.6, 12.52, 20.72], [-7.24, 12.53, 20.72], [-16.82, 11.95, 21.34], [-10.55, 11.88, 21.29], [-8.92, 9.27, 21.74], [-11.12, 15.28, 21.73], [-13.33, 14.06, 23.32], [-8.09, 10.43, 23.69], [-15.56, 12.44, 24.13], [-5.77, 10.86, 23.76], [-10.73, 7.89, 23.71], [-14.55, 10.3, 23.8], [-9.15, 12.61, 23.76], [-12.18, 10.65, 23.7], [-9.0, 9.37, 25.65], [-11.33, 14.72, 25.44], [-10.8, 11.78, 26.01], [2.14, 6.36, 38.17], [-13.13, 15.86, 37.9], [1.19, 2.99, 37.82], [0.28, 0.59, 36.52], [-13.26, 16.04, 35.13], [0.99, 2.95, 34.96], [-14.32, 12.44, 34.77], [1.68, 5.26, 33.41], [0.88, 2.75, 32.12], [-1.85, 1.59, 31.84], [-12.94, 17.1, 31.61], [-13.73, 14.7, 30.46], [-1.77, 1.45, 28.96], [-13.0, 17.0, 28.73], [1.32, 4.04, 28.6], [0.53, 1.82, 27.28], [-2.07, 7.55, 38.17], [-0.46, 5.16, 37.9], [-3.03, 4.18, 37.82], [0.26, 7.73, 36.52], [-0.59, 5.33, 35.13], [-3.23, 4.14, 34.96], [-1.65, 1.73, 34.77], [-2.54, 6.45, 33.41], [-3.37, 3.99, 32.07], [-1.83, 8.73, 31.95], [-0.27, 6.36, 31.66], [-0.96, 3.87, 30.4], [-2.1, 8.48, 29.17], [-0.48, 6.16, 28.79], [-3.15, 4.97, 28.96], [0.29, 8.63, 27.84], [-6.29, 8.74, 38.17], [-4.68, 6.35, 37.9], [-7.24, 5.37, 37.82], [-3.96, 8.92, 36.52], [-4.81, 6.52, 35.13], [-7.44, 5.33, 34.96], [-1.68, 8.87, 34.77], [-6.75, 7.64, 33.41], [-3.49, 11.13, 32.1], [-6.08, 9.9, 31.8], [-4.52, 7.55, 31.61], [-5.51, 5.13, 30.43], [-6.06, 9.76, 28.96], [-4.65, 7.31, 28.69], [-7.22, 6.23, 28.35], [-3.85, 9.8, 27.43], [-10.5, 9.93, 38.17], [-8.89, 7.54, 37.9], [-7.27, 12.5, 37.82], [-8.17, 10.1, 36.52], [-9.02, 7.71, 35.13], [-7.47, 12.46, 34.96], [-5.89, 10.06, 34.77], [-10.97, 8.83, 33.41], [-7.6, 12.34, 32.08], [-10.23, 11.13, 31.98], [-8.71, 8.71, 31.68], [-5.41, 12.27, 30.33], [-10.15, 10.79, 29.27], [-8.64, 8.5, 28.86], [-7.29, 13.41, 28.46], [-8.03, 11.04, 27.48], [-14.72, 11.12, 38.17], [-8.92, 14.67, 37.9], [-11.48, 13.69, 37.82], [-12.39, 11.29, 36.52], [-9.05, 14.85, 35.13], [-11.68, 13.65, 34.96], [-10.11, 11.25, 34.77], [-10.99, 15.97, 33.41], [-11.78, 13.5, 32.08], [-14.51, 12.24, 31.7], [-12.94, 9.91, 31.6], [-9.47, 13.48, 30.31], [-14.66, 12.31, 28.85], [-12.76, 9.99, 28.62], [-11.12, 15.18, 28.01], [-11.99, 12.79, 28.77]], "largest_force_eV_per_A": 0.045}, "notes_on_the_results": {"warnings": ["Sr₂SnS₄'s bare levels, and so the dipole, are those of its partly filled plane, and may be far from a real surface's. So may the line-up, where the crystals hardly bond.", "The joined cell has rearranged, moving an atom of Au in AuSn by 1.8 Å, and another search could end elsewhere."]}, "run_times": ["structure search with the learned potential PET-MAD and D3 (192 atoms): 724 s on 16 vCPUs (AMD EPYC).", "r²SCAN+rVV10 potentials and edges of a bulk crystal in our DFT code (14 atoms): 10 s on 16 vCPUs (AMD EPYC).", "HSE06 band edges of a bulk crystal in our DFT code (14 atoms): 14 s on 16 vCPUs (AMD EPYC).", "r²SCAN+rVV10 relaxation of a slab in our DFT code, 5 runs (80 to 192 atoms): 258 to 1,174 s each on 16 vCPUs (Intel Xeon).", "r²SCAN+rVV10 single point of a slab in our DFT code, 2 runs (192 atoms): 488 to 658 s each on 60 vCPUs (Intel Xeon).", "r²SCAN+rVV10 single point of a slab in our DFT code, 3 runs (80 to 112 atoms): 244 to 529 s each on 16 vCPUs (Intel Xeon)."]}